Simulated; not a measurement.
{"property": "ideal shear strength", "host": "CuI", "host_structure": "zinc-blende", "load": "shear on (1 1 1) along [1 -1 0]", "series": ["Ideal strengths of zinc-blende CuI", "The ideal strength of zinc-blende crystals in shear on (1 1 1) along [1 -1 0]"], "definition": "The crystal's (1 1 1) planes, whose normal is z, are sheared evenly towards [1 -1 0], which is x, with its atoms and the other five stresses relaxed. The ideal strength is the first peak of the true stress against the engineering strain, along a path that keeps the cell's periodicity and the symmetry that the load leaves. It is an upper bound for a crystal with no defects, and real ones usually fail far below it.", "method": "r²SCAN, PBEsol and RPBE each relaxed the crystal and followed its own path, in VASP 6.6.1 (a patched build), in a cell of 2 atoms with 4,096 k-points and Gaussian smearing of 0.1 eV. All values are from plane waves to 600 eV and the PAW datasets Cu_GW and I. Stresses were corrected for the basis's Pulay stress. An optimiser of ours relaxed whatever the load's symmetry leaves free, until what was left should change the stress by about 1% or 0.02 GPa, though a point, even the peak, can be some 6% high where the crystal is about to give way. The highest point was then nudged, within that symmetry, and relaxed again more tightly. A fall of under 2% or 0.03 GPa isn't counted as a peak. The peak is the highest calculated point, so its strain can be off by half a step, and its stress can be about 2% low. HSE06 is a single point at r²SCAN's peak, on 125 k-points. Its stress is the slope of its energy along that path, with r²SCAN's change to the finer mesh added, so it only estimates its own peak. The runs had no spin. r²SCAN's path was tested near its highest stress, and further back if it was unstable there. The test took the phonons by finite displacements (Phonopy), at the 8 wavevectors of a supercell of 16 atoms with 108 k-points, and long waves in every direction from the elastic constants under that stress. It misses instabilities at other wavevectors, and any that has healed by that strain. Wavevectors are in the conventional cell's reciprocal vectors. Gaps are those on the k-mesh. There is no spin–orbit coupling, zero-point motion or temperature.", "known_errors": "On the cases calculated so far, the main method missed its check against published measurements, most of them taken from abstracts or at second hand: a crystal's lowest limit in shear differed from the stress at an indenter's first pop-in by 38% (1.9 GPa) at the median of 22 crystals, and was the higher in 12, and the order was right in 83% of the pairs whose measurements differ by over 30%. In a sample of cases, a finer k-mesh with less smearing moved most peaks by under 1%, but several metals' by up to 7%. Where a curve pauses, the mesh can also decide whether that pause counts as the first peak, and so change the value severalfold. Single points in a second code, our DFT code, on the same structures gave most peak stresses within 2%, and all over 1 GPa within 6%. Where PBEsol's peak was estimated in the same way as HSE06's, as a test, it missed that functional's own by 1% at the median, but by over 10% in a few cases.", "doubts": ["Some of these results are doubtful; see the notes after them."], "peak_stress_GPa": {"r2SCAN": 2.68, "PBEsol": 2.78, "RPBE": 2.24, "HSE06": 2.54}, "agreement": "The methods span 0.54 GPa, or 21% of their mean size.", "strain_at_the_peak_percent": {"r2SCAN": 42.0, "PBEsol": 38.5, "RPBE": 29.8}, "how_the_path_ends": {"r2SCAN, PBEsol and RPBE": "The stress passes through a smooth peak."}, "earlier_instability": "In r²SCAN no tested phonon or long wave is clearly unstable at a strain of 35.0%, where the stress is 97% of its highest.", "peak_stress_over_modulus_under_this_load_r2SCAN": 0.233, "unstrained_crystal": {"space_group": "F-43m (216)", "conventional_cell_to_which_the_indices_refer": {"r2SCAN": {"a_ang": 6.013}, "PBEsol": {"a_ang": 5.939}, "RPBE": {"a_ang": 6.19}}, "modulus_under_this_load_from_the_elastic_constants_r2SCAN_GPa": 11.5, "the_same_from_a_parabola_through_the_path's_first_three_points_r2SCAN_GPa": 12.2, "structure_r2SCAN": {"cell_ang": [[-2.126, -1.227, 3.472], [2.126, -1.227, 3.472], [0.0, 2.455, 3.472]], "atoms_ang": ["Cu 0.000 0.000 0.000", "I 0.000 0.000 2.604"]}}, "path_r2SCAN": {"columns": ["strain_percent", "stress_GPa", "energy_meV_per_atom", "volume_change_percent", "strain_along_z_percent", "the_Cu–I_bond_that_stretches_most_ang", "gap_eV"], "rows": ["0.0 | 0.0 | 0.0 | 0.0 | 0.0 | 2.604 | 1.68", "1.4 | 0.17 | 0.2 | 0.0 | 0.0 | 2.606 | 1.66", "3.5 | 0.4 | 1.2 | 0.0 | 0.0 | 2.605 | 1.64", "7.0 | 0.79 | 4.8 | -0.1 | 0.0 | 2.608 | 1.62", "10.5 | 1.16 | 10.7 | -0.2 | -0.1 | 2.612 | 1.6", "14.0 | 1.5 | 18.8 | -0.4 | -0.1 | 2.618 | 1.58", "17.5 | 1.8 | 29.0 | -0.6 | -0.2 | 2.625 | 1.58", "21.0 | 2.05 | 41.1 | -1.0 | -0.4 | 2.636 | 1.59", "24.5 | 2.25 | 54.7 | -1.4 | -0.6 | 2.648 | 1.6", "28.0 | 2.4 | 69.7 | -2.0 | -1.0 | 2.661 | 1.61", "31.5 | 2.52 | 85.5 | -2.5 | -1.3 | 2.679 | 1.54", "35.0 | 2.61 | 102.0 | -3.1 | -1.7 | 2.701 | 1.4", "38.5 | 2.65 | 118.8 | -3.7 | -2.0 | 2.729 | 1.28", "42.0 | 2.68 | 135.2 | -4.2 | -2.2 | 2.772 | 1.18", "43.8 | 2.66 | 143.3 | -4.5 | -2.3 | 2.786 | 1.12"]}, "tests_of_stability_r2SCAN": {"columns": ["strain_percent", "lowest_phonon", "stiffness_of_the_softest_long_wave_GPa"], "rows": ["35.0 | 0.63 THz at q = (0.5, -0.5, 0.5) | 1.4"]}, "path_PBEsol_strain_percent_and_stress_GPa": "0.0 0.0; 1.4 0.17; 3.5 0.42; 7.0 0.84; 10.5 1.23; 14.0 1.59; 17.5 1.91; 21.0 2.19; 24.5 2.4; 28.0 2.57; 31.5 2.68; 35.0 2.75; 38.5 2.78; 42.0 2.76; 45.5 2.67", "path_RPBE_strain_percent_and_stress_GPa": "0.0 0.0; 1.4 0.14; 3.5 0.36; 7.0 0.71; 10.5 1.04; 14.0 1.35; 17.5 1.63; 21.0 1.86; 24.5 2.06; 28.0 2.19; 29.8 2.24; 30.6 2.22", "at_the_highest_stress_r2SCAN": {"space_group": "P1 (1)", "stresses_xx_yy_zz_yz_xz_xy_GPa_tension_positive": [0.01, -0.01, 0.01, 0.0, 2.68, 0.0], "bonds_in_the_cell_with_their_lengths_unstrained_and_here_ang": ["1 Cu–I: 2.60 to 2.77", "1 Cu–I: 2.60 to 2.74", "1 Cu–I: 2.60 to 2.59", "1 Cu–I: 2.60 to 2.58"], "structure": {"cell_ang": [[-0.726, -1.922, 3.397], [3.306, -1.922, 3.397], [1.794, 1.88, 3.397]], "atoms_ang": ["Cu -0.039 -0.028 0.053", "I 1.132 -0.463 2.495"]}}, "gaps_there_on_HSE06's_mesh_eV": {"HSE06": 2.46, "r2SCAN": 1.44}, "notes_on_the_results": {"doubts": ["The peak is far out, so a distortion that the path forbids may well set in much earlier."]}, "run_times": ["r²SCAN relaxation of the crystal, in VASP (2 atoms): 203 s on 16 vCPUs (AMD EPYC).", "r²SCAN relaxations along the path, in VASP, 6 runs (2 atoms): 1,116 to 3,420 s each on 16 vCPUs (AMD EPYC, Intel Xeon).", "HSE06 single point at the peak, in VASP (2 atoms): 232 s on 32 vCPUs (AMD EPYC).", "r²SCAN single point at the peak, in VASP (2 atoms): 22 s on 16 vCPUs (AMD EPYC).", "r²SCAN phonons and stiffness of the unstrained crystal, in VASP (32 atoms): 3,967 s on 32 vCPUs (AMD EPYC).", "r²SCAN phonons and stiffness of the strained crystal, in VASP (16 atoms): 6,543 s on 32 vCPUs (AMD EPYC).", "PBEsol relaxation of the crystal, in VASP (2 atoms): 26 s on 16 vCPUs (AMD EPYC).", "PBEsol relaxations along the path, in VASP, 2 runs (2 atoms): 1,218 to 1,348 s each on 16 vCPUs (AMD EPYC, Intel Xeon).", "RPBE relaxation of the crystal, in VASP (2 atoms): 40 s on 16 vCPUs (AMD EPYC).", "RPBE relaxations along the path, in VASP, 3 runs (2 atoms): 1,191 to 2,112 s each on 16 vCPUs (AMD EPYC, Intel Xeon)."]}